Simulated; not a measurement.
{"formula": "Ra3SeO6", "space_group": "R-3", "property": "band gap", "method": {"name": "HSE06, without phonons or spin–orbit coupling, but for the values that name the coupling", "program": "dft", "known_error": "In our tests on crystals other than halides to which it gave 4 to 6 eV, HSE06 missed 14 measured band gaps by 0.4 eV on average, nearly always too narrow, and 28 edges of absorption by as much, either way."}, "notes": ["The change that spin–orbit coupling makes to the gap is from HSE06 made self-consistent with it.", "Coordinates of k are in the reciprocal axes of the conventional cell.", "The remaining notes are on the crystal's structure and ground state.", "Nearly all the compounds of Ra from which the hull is built are copies of like elements' compounds, so a missing competing phase is likelier than usual."], "structure": {"cell": {"a": 6.229, "c": 15.089}, "sites": [["Ra", "3a", 0, 0, 0], ["Ra", "6c", 0, 0, 0.2512], ["Se", "3b", 0, 0, 0.5], ["O", "18f", 0.0593, 0.5042, 0.2364]], "relaxed_in": "r²SCAN", "starting_structure": "a guess, made by putting other elements into another crystal's structure, with its cell estimated from like compounds, by learned potentials and a fit to DFT's volumes"}, "values": {"band_gap_eV": 4.31, "gap_type": "indirect, but nearly direct", "valence_top_at": "zone-boundary point k = (0, 0.5, 1)", "conduction_bottom_at": "Γ", "least_direct_gap_eV": 4.33, "least_direct_gap_at": "Γ", "band_gap_with_spin_orbit_eV": 4.22, "gap_type_with_spin_orbit": "indirect", "least_direct_gap_with_spin_orbit_eV": 4.33}, "ground_state": {"method": "r²SCAN", "program": "dft", "energy_above_hull_meV_per_atom": 11, "band_gap_eV": 3.28, "band_gap_with_spin_orbit_eV": 3.26, "magnetic_order": "none"}, "run_times": {"this_property": ["HSE06 single point with band energies, 2 runs (10 atoms, 3×3×3 k-mesh): 12 s (bands at 2 k-points) and 17 s (bands at 4 k-points) on 16 vCPUs (Intel Xeon).", "HSE06+SOC single point with band energies (10 atoms, 3×3×3 k-mesh, bands at 2 k-points): 4.1 min on 32 vCPUs (AMD EPYC).", "Together these used 2.3 vCPU-hours."]}}